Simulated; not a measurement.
{"property": "energy of slip along a plane", "host": "BP", "host_structure": "zinc-blende", "slip": "slip by 1/6[1 1 -2] on (1 1 1), in the glide set, beside an intrinsic fault, as in twinning", "series": ["The slip by 1/6[1 1 -2] on (1 1 1), in the glide set, beside an intrinsic fault, as in twinning in zinc-blende crystals", "Slip in zinc-blende BP"], "definition": "It's the generalised stacking-fault energy: the excess over the perfect crystal, for each unit of area, as the crystal above a plane slips on that below. Its highest value is the unstable fault energy, and isn't a dislocation's Peierls barrier. On the straight path the atoms and the cell relax only along the normal. No atom relaxes along the vector, and the plane keeps its smallest cell, so a lower route may exist.", "method": "r²SCAN, with plane waves and PAW, in a leaning periodic cell of 16 atoms with no vacuum, and one slip plane in its 21 Å. The learned potential PET-MAD mapped 77 shifts, up to 0.7 Å to either side of the straight path. It found no route over 4% lower, and r²SCAN's top fell by under 2% when it was shaken and freed sideways. The plane waves faded out smoothly about a cutoff of 300 eV, with Gaussian smearing of 0.05 eV, and energies are taken to zero width. It was relaxed on 8×8×1 k-points, and its energy is on 14×14×1. The DFT code's search for lower electronic states ran on each final structure, and included magnetic ones. HSE06, PBEsol and LDA repeated the highest points and the end as single points on r²SCAN's structures, at 300, 300 and 300 eV. The structures were scaled by 0.996 for PBEsol and 0.990 for LDA, which brings the pure host to that functional's own volume. HSE06 took the coarser mesh, and its energies add r²SCAN's change from that to the finer one. There is no spin–orbit coupling, and no vibration or temperature. Neighbours are listed out to 2.40 Å, or to 1.22 times the nearest one's distance if that is more.", "known_errors": "The energy of slip hasn't been checked against measurements. Cells half as long again moved six curves' tops by 0.3% on average. A search on a wider grid, with about four times the points, found no lower unbroken path for any of 20 curves drawn at random.", "geometry_r2SCAN": {"vector_in_the_printed_cells_ang": [1.604, 0.926, 0.0], "its_length_ang": 1.852, "gap_between_the_atomic_planes_ang": 0.655}, "straight_path": {"highest_energy_mJ_per_m2": {"r2SCAN": 2930, "HSE06": 3095, "PBEsol": 2786, "LDA": 2863}, "agreement": "The methods agree on the sign. They span 309, or 11% of their mean size.", "its_share_of_the_vector": 0.5, "steepest_slope_r2SCAN_GPa": 52.66, "curve_r2SCAN": {"share_of_the_vector": [0.0, 0.1, 0.2, 0.3, 0.4, 0.5, 0.6, 0.7, 0.8, 0.9, 1.0], "energy_mJ_per_m2": [75.3, 513, 1438, 2254, 2760, 2930, 2760, 2251, 1427, 489, 44.9], "restoring_stress_GPa": [0.0, 42.28, 51.61, 37.13, 18.1, 0.02, -18.05, -37.38, -52.33, -42.87, 0.0], "expansion_along_the_normal_ang": [0.06, 0.07, 0.11, 0.15, 0.18, 0.19, 0.18, 0.15, 0.11, 0.07, 0.05], "gap_on_the_mesh_eV": [1.62, 0.9, 0.0, 0.0, 0.0, 0.0, 0.0, 0.0, 0.0, 0.89, 1.67], "shortest_distance_across_the_plane_ang": ["P–B 1.97", "P–B 1.90", "P–B 1.86", "P–B 1.84", "P–B 1.84", "P–B 1.83", "P–B 1.84", "P–B 1.84", "P–B 1.86", "P–B 1.90", "P–B 1.96"]}, "at_the_highest_point_r2SCAN": {"on_the_coarser_mesh_mJ_per_m2": 2938, "nearest_inequivalent_atoms": [{"element": "P", "height_ang": -3.04, "neighbours_ang": "3 B at 1.966, 1 B at 1.986", "bader_charge_e": -0.64}, {"element": "B", "height_ang": -2.38, "neighbours_ang": "1 P at 1.937, 3 P at 1.966", "bader_charge_e": 0.74}, {"element": "P", "height_ang": -0.45, "neighbours_ang": "2 B at 1.834, 1 B at 1.937", "bader_charge_e": -1.1}, {"element": "B", "height_ang": 0.45, "neighbours_ang": "2 P at 1.834, 1 P at 1.921", "bader_charge_e": 1.02}, {"element": "P", "height_ang": 2.37, "neighbours_ang": "1 B at 1.921, 3 B at 1.965", "bader_charge_e": -0.69}, {"element": "B", "height_ang": 3.02, "neighbours_ang": "4 P at 1.965", "bader_charge_e": 0.68}], "cell_ang": [[3.208, 0.0, 0.0], [1.604, 2.778, 0.0], [0.802, 0.463, 21.146]], "atoms_ang": ["B 1.604 0.926 0.256", "P 1.604 0.926 2.221", "B 3.208 1.852 2.875", "P 3.208 1.852 4.839", "B 4.812 2.778 5.496", "P 4.812 2.778 7.482", "B 3.208 1.852 8.141", "P 3.208 1.852 10.078", "B 0.802 0.463 10.969", "P 0.802 0.463 12.890", "B 2.406 1.389 13.546", "P 2.406 1.389 15.510", "B 4.010 2.315 16.164", "P 4.010 2.315 18.129", "B 0.802 0.463 18.783", "P 0.802 0.463 20.748"]}}, "energy_at_the_straight_path's_end_mJ_per_m2": {"r2SCAN": 44.9, "HSE06": 45.4, "PBEsol": 6.2, "LDA": 7.3}, "perfect_crystal_r2SCAN": {"space_group": "F-43m (216)", "unstrained_cell_to_which_the_indices_refer": {"a_ang": 4.536, "b_ang": 4.536, "c_ang": 4.536, "alpha": 90.0, "beta": 90.0, "gamma": 90.0}, "bulk_modulus_at_fixed_shape_and_sites_GPa": 169, "unstrained_gap_eV": 1.41, "atoms": [{"element": "B", "neighbours_ang": "4 P at 1.964", "bader_charge_e": 0.68}, {"element": "P", "neighbours_ang": "4 B at 1.964", "bader_charge_e": -0.68}]}, "run_times": ["r²SCAN relaxation of the perfect crystal, in the DFT code (2 atoms): 7 s on 8 vCPUs (AMD EPYC).", "a search of paths of slip on the learned potential PET-MAD (10 atoms): 31 s on 16 vCPUs (AMD EPYC).", "r²SCAN single points of the perfect crystal, in the DFT code (16 atoms): 39 s on 8 vCPUs (Intel Xeon).", "r²SCAN relaxations and single points along a slip, in the DFT code, 2 runs (16 atoms): 64 to 179 s each on 16 vCPUs (Intel Xeon).", "HSE06 single points on r²SCAN's structures, in the DFT code (16 atoms): 63 s on 16 vCPUs (AMD EPYC).", "PBEsol search for the perfect crystal's volume, in the DFT code (2 atoms): 4 s on 8 vCPUs (AMD EPYC).", "PBEsol single points on r²SCAN's structures, in the DFT code (16 atoms): 19 s on 16 vCPUs (AMD EPYC).", "LDA search for the perfect crystal's volume, in the DFT code (2 atoms): 3 s on 8 vCPUs (AMD EPYC).", "LDA single points on r²SCAN's structures, in the DFT code (16 atoms): 16 s on 16 vCPUs (AMD EPYC)."]}